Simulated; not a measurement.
{"material": "Pnma IrSi(010) on Fm-3m KH(110)", "family": "metals on semiconductors and insulators", "design": {"substrate": "KH", "film": "IrSi", "fit": 1}, "method": "One abrupt interface between two stoichiometric slabs in vacuum, at 0 K, with the film strained to the substrate. Indices are on the axes of each space group's standard setting. Each crystal was relaxed beforehand in r²SCAN+rVV10 in VASP. The learned potential PET-MAD ranked its faces and endings, and with D3 chose the arrangement, and but for magnetic metals and some other magnets set the film's thinning and inner displacements and each slab's far face, which DFT holds as they are. r²SCAN+rVV10 in our DFT code (PAW, 480 eV, dipole correction) relaxed up to 6 Å on each side of the interface, and the same atoms of each slab alone, for up to three pairs of endings. The values are those of the pair with the highest work of separation less the cost of its two cuts, which is the potential's less what the bare slabs gain in DFT. Band edges are those of the unstrained bulk crystals in HSE06, plus any spin–orbit shift from r²SCAN in VASP, lined up by the atoms' potentials in each slab's middle, and followed to the interface along any field there.", "check_against_measurements": {"summary": "The barriers were compared with published measurements on 249 pairs, whatever face was measured and with a pair's two barriers related by its measured gap, and were 0.45 eV off for electrons and 0.53 for holes (root mean square), with the largest misses on wide gaps. Their differences between two substrates under one metal beat predicting none, though for electrons only narrowly without the gaps of over 5 eV, but those between two metals on one substrate didn't: they were 0.44 eV off against 0.38, though 70% of those measured at 0.2 eV or more had the right sign. The works were compared with those of 62 pairs, mostly from liquid drops on ceramics or glass and then raised by 28% (the median by which the solid metals' calculated surface energies exceed their liquids' measured surface tensions), and were 0.76 J/m² too high on average, most of all on nitrides, SiC and diamond, and their differences were worse than predicting none (1.04 against 0.54 J/m²). The dipole is unchecked. Where two metals' barriers were calculated to differ by 0.65 eV or more, the measured difference was typically a third of that, so a ranking of metals is the calculation's, and may not hold in real contacts. The 25 electron barriers that were calculated at 0.6 eV or less, with 1.5 eV or more for holes, were 0.5 eV too low on average. About a fifth of the library was added after this comparison: most of its magnets, ordered alloys and semimetals, every crystal of over 24 atoms, and those with Pr, Nd or a noble gas. Eleven electron barriers with those metals, seven of them Cr's, were then 0.77 eV off, or 0.43 without Cr on BN, which was 2.2 eV too low. Three more were stopped unfinished.", "properties": {"electron barrier": {"bar": "missed, with an error in a change of substrate of 0.63 eV, against a bar of 0.40 and 1.31 for predicting no change", "least_change_taken_as_resolved": "0.65 eV"}, "hole barrier": {"bar": "missed, with an error in a change of substrate of 0.80 eV, against a bar of 0.40 and 1.71 for predicting no change", "least_change_taken_as_resolved": "0.8 eV"}}, "failed": {"a barrier's change between two metals on one substrate": "an error of 0.44 eV, against a bar of 0.40 and 0.38 for predicting no change", "work of separation": "an error in a change of 1.04 J/m², against a bar of 0.45 and 0.54 for predicting no change"}}, "known_limit": "Against measurements of liquid metals on crystals with a gap, this method's works of separation did worse than predicting no change. They are those of ideal, clean faces, and can be many times the measured ones, above all on diamond, SiC and nitrides. Our DFT code often warns that a k-mesh, which is shifted off Γ, lacks the crystal's symmetry. For 107 bulk crystals with that warning, the HSE06 gaps were within 0.1 eV of VASP's. Its effect on the slabs is untested.", "warnings": ["Nothing tests how far the two crystals would react in time, or whether this interface could be grown. Other faces, endings or oxygen contents can give very different values."], "caution": "Some of these results are doubtful; see the notes after them.", "substrate": {"formula": "KH", "space_group": "Fm-3m", "lattice_lengths_A": [5.623, 5.623, 5.623], "face": "(110)", "cells_in_the_ending": 1, "outer_planes_before_relaxing": "KH, KH at 2.0 Å", "on_the_relaxed_bare_face": "each element's outermost atom lies at a depth of 0.0 Å for K and 0.1 Å for H", "hse06_gap_eV": 4.51, "r2scan_rvv10_gap_without_spin_orbit_coupling_eV": 3.82, "spin_orbit_coupling_included": false, "bare_ionisation_energy_eV": 4.37, "bare_electron_affinity_eV": -0.14}, "film": {"formula": "IrSi", "space_group": "Pnma", "lattice_lengths_A": [5.529, 3.248, 6.244], "face": "(010)", "cells_in_the_ending": 1, "outer_planes_before_relaxing": "Ir₂Si₂, Ir₂Si₂ at 1.6 Å", "on_the_relaxed_bare_face": "each element's outermost atom lies at a depth of 0.0 Å for Ir and 0.0 Å for Si", "note": "The lattice lengths are the unstrained crystal's, and the bare levels the strained film's.", "bare_work_function_eV": 5.01}, "fit": "2 cells of IrSi(010) on 3 of KH(110), with [100] along [001], in 67.1 Å² and 124 atoms; the film is strained by +1.7% and −4.5% in the plane and +3.3% along its normal", "values": {"electron_barrier_eV": 1.13, "hole_barrier_eV": 3.38, "work_of_separation_J_per_m2": 1.37, "shortest_distance_across_A": 1.58, "interface_dipole_eV": 4.02}, "standard_errors": {}, "definitions": {"electron_barrier_eV": "The substrate's conduction edge less the Fermi level.", "hole_barrier_eV": "The Fermi level less the substrate's valence edge.", "work_of_separation_J_per_m2": "The energy to part the interface into two relaxed slabs, with the film still strained.", "shortest_distance_across_A": "The shortest distance between an atom of the substrate and one of the film.", "interface_dipole_eV": "How far joining raises the film's levels against the substrate's, from where a common vacuum level puts them."}, "search": ["the learned potential PET-MAD, with D3's dispersion, relaxed 32 placings, and has a work of separation of 1.40 J/m² for this one", "KH ends, before relaxing and in one cell of its face, in KH, KH at 2.0 Å", "IrSi ends, before relaxing and in one cell of its face, in Ir₂Si₂, Ir₂Si₂ at 1.6 Å"], "other_endings": [], "bonding": "shortest distance across 1.58 Å (Si–H, the film's atom first); contacts within 1.17 times their covalent radii and 0.7 Å of both atoms' shortest: Si–H 3.0 per nm² at 1.58–1.59 Å, Ir–H 1.5 per nm² at 1.63 Å, Si–K 3.0 per nm² at 3.02–3.12 Å, Ir–K 8.9 per nm² at 3.05–3.69 Å", "structure": {"cell_A": [[0.0, 5.623, 0.0], [-11.929, 0.0, 0.0], [0.0, 0.0, 44.8]], "symbols": "K H K H K H K H K H K H K H K H K H K H K H K H K H K H K H K H K H K H K H K H K H K H K H K H K H K H K H K H K H K H Ir Ir Si Si Ir Ir Si Si Ir Ir Si Si Ir Ir Si Si Ir Ir Si Si Ir Ir Si Si Ir Ir Si Si Ir Ir Si Si Ir Ir Si Si Ir Ir Si Si Ir Ir Si Si Ir Ir Si Si Ir Ir Si Si Ir Ir Si Si Ir Ir Si Si Ir Ir Si Si", "substrate_atoms": 60, "positions_from_the_learned_potential_A": [[-5.96, 2.81, 6.6], [-5.96, 0.0, 6.73], [-7.94, 0.01, 8.56], [-7.96, 2.81, 8.47], [-5.98, 2.81, 10.54], [-5.96, 5.62, 10.59], [-3.98, 0.0, 12.53], [-7.95, 2.81, 12.53], [-5.96, 2.81, 14.51], [-5.96, 0.0, 14.51], [-7.95, 0.0, 16.5], [-3.98, 2.81, 16.5], [-5.96, 2.81, 18.49], [-5.96, 0.0, 18.49], [-7.99, 0.01, 20.26], [-7.99, 2.84, 20.7], [-5.88, 2.68, 22.26], [-5.97, 5.58, 22.08], [-7.9, 5.05, 23.69], [-9.03, 1.59, 24.79], [-1.99, 2.81, 6.6], [-1.98, 0.0, 6.73], [-3.97, 0.01, 8.56], [-3.98, 2.81, 8.47], [-2.0, 2.81, 10.54], [-1.99, 5.62, 10.59], [-0.0, 0.0, 12.53], [-3.98, 2.81, 12.53], [-1.99, 2.81, 14.51], [-1.99, 0.0, 14.51], [-3.98, 0.0, 16.5], [-0.0, 2.81, 16.5], [-1.99, 2.81, 18.49], [-1.99, 0.0, 18.49], [-3.84, 5.59, 20.38], [-3.92, 2.79, 20.6], [-1.96, 2.82, 23.24], [-1.92, 0.02, 22.51], [-4.22, 5.61, 24.01], [-5.82, 3.35, 24.84], [-9.94, 2.81, 6.6], [-9.94, 0.0, 6.73], [-11.92, 0.01, 8.56], [-0.01, 2.81, 8.47], [-9.96, 2.81, 10.54], [-9.94, 5.62, 10.59], [-7.95, 0.0, 12.53], [0.0, 2.81, 12.53], [-9.94, 2.81, 14.51], [-9.94, 0.0, 14.51], [0.0, 0.0, 16.5], [-7.95, 2.81, 16.5], [-9.94, 2.81, 18.49], [-9.94, 0.0, 18.49], [-0.07, 5.59, 20.44], [-0.03, 2.78, 20.66], [-10.07, 2.72, 22.52], [-9.93, 5.55, 22.17], [-11.49, 0.09, 24.27], [-11.74, 3.15, 24.84], [-5.8, 1.74, 38.2], [-6.36, 4.55, 38.2], [-1.92, 2.68, 38.13], [-4.28, 5.49, 38.14], [-3.36, 1.65, 36.66], [-2.84, 4.46, 36.66], [-7.08, 0.6, 36.61], [-5.08, 3.41, 36.61], [-5.81, 1.53, 34.81], [-6.36, 4.34, 34.8], [-2.06, 2.56, 34.85], [-4.14, 5.38, 34.85], [-3.38, 1.57, 33.14], [-2.83, 4.4, 33.14], [-7.13, 0.56, 33.14], [-5.01, 3.37, 33.14], [-5.83, 1.54, 31.43], [-6.36, 4.34, 31.43], [-2.03, 2.57, 31.45], [-4.17, 5.38, 31.45], [-3.38, 1.57, 29.79], [-2.81, 4.39, 29.78], [-7.14, 0.56, 29.73], [-5.02, 3.36, 29.75], [-5.82, 1.54, 27.93], [-6.33, 4.32, 27.97], [-2.08, 2.57, 28.05], [-4.15, 5.38, 28.05], [-3.44, 1.48, 26.49], [-2.91, 4.2, 26.49], [-7.33, 0.41, 26.65], [-5.07, 3.26, 26.22], [-11.77, 1.74, 38.2], [-0.4, 4.55, 38.2], [-7.88, 2.68, 38.13], [-10.25, 5.49, 38.14], [-9.33, 1.65, 36.66], [-8.8, 4.46, 36.66], [-1.12, 0.6, 36.61], [-11.05, 3.41, 36.61], [-11.78, 1.53, 34.81], [-0.39, 4.34, 34.8], [-8.02, 2.56, 34.85], [-10.11, 5.38, 34.85], [-9.34, 1.57, 33.14], [-8.79, 4.4, 33.14], [-1.17, 0.56, 33.14], [-10.98, 3.37, 33.14], [-11.75, 1.54, 31.43], [-0.38, 4.35, 31.42], [-8.05, 2.54, 31.39], [-10.11, 5.38, 31.43], [-9.37, 1.55, 29.61], [-8.77, 4.37, 29.75], [-1.16, 0.57, 29.75], [-10.99, 3.35, 29.72], [-11.79, 1.49, 27.89], [-0.38, 4.29, 27.94], [-8.02, 2.62, 27.99], [-10.14, 5.34, 28.03], [-9.36, 1.46, 26.38], [-8.89, 4.23, 26.45], [-1.45, 0.42, 26.63], [-11.02, 3.21, 26.25]], "relaxed_positions_A": [[-5.96, 2.81, 6.6], [-5.96, 0.0, 6.73], [-7.94, 0.01, 8.56], [-7.96, 2.81, 8.47], [-5.98, 2.81, 10.54], [-5.96, 5.62, 10.59], [-3.98, 0.0, 12.53], [-7.95, 2.81, 12.53], [-5.96, 2.81, 14.51], [-5.96, 0.0, 14.51], [-7.95, 0.0, 16.5], [-3.98, 2.81, 16.5], [-5.96, 2.81, 18.49], [-5.96, 0.0, 18.49], [-8.0, 0.0, 20.29], [-7.98, 2.83, 20.64], [-5.89, 2.68, 22.3], [-5.96, 5.57, 22.07], [-7.9, 5.17, 23.73], [-9.11, 1.63, 24.85], [-1.99, 2.81, 6.6], [-1.98, 0.0, 6.73], [-3.97, 0.01, 8.56], [-3.98, 2.81, 8.47], [-2.0, 2.81, 10.54], [-1.99, 5.62, 10.59], [0.0, 0.0, 12.53], [-3.98, 2.81, 12.53], [-1.99, 2.81, 14.51], [-1.99, 0.0, 14.51], [-3.98, 0.0, 16.5], [0.0, 2.81, 16.5], [-1.99, 2.81, 18.49], [-1.99, 0.0, 18.49], [-3.83, 5.59, 20.41], [-3.99, 2.79, 20.51], [-1.97, 2.83, 23.51], [-1.91, 0.01, 22.51], [-4.2, 5.58, 23.99], [-5.85, 3.35, 24.9], [-9.94, 2.81, 6.6], [-9.94, 0.0, 6.73], [-11.92, 0.01, 8.56], [-0.01, 2.81, 8.47], [-9.96, 2.81, 10.54], [-9.94, 5.62, 10.59], [-7.95, 0.0, 12.53], [0.0, 2.81, 12.53], [-9.94, 2.81, 14.51], [-9.94, 0.0, 14.51], [0.0, 0.0, 16.5], [-7.95, 2.81, 16.5], [-9.94, 2.81, 18.49], [-9.94, 0.0, 18.49], [-0.08, 5.6, 20.48], [0.05, 2.79, 20.52], [-10.07, 2.77, 22.53], [-9.93, 5.58, 22.18], [-11.46, 0.12, 24.33], [-11.66, 3.14, 24.85], [-5.81, 1.73, 38.17], [-6.37, 4.54, 38.17], [-1.92, 2.67, 38.11], [-4.29, 5.48, 38.11], [-3.37, 1.64, 36.63], [-2.84, 4.45, 36.63], [-7.09, 0.59, 36.58], [-5.09, 3.4, 36.58], [-5.82, 1.52, 34.78], [-6.36, 4.33, 34.77], [-2.07, 2.55, 34.82], [-4.15, 5.37, 34.83], [-3.38, 1.56, 33.11], [-2.83, 4.39, 33.11], [-7.14, 0.55, 33.11], [-5.02, 3.36, 33.11], [-5.83, 1.53, 31.38], [-6.38, 4.34, 31.41], [-2.02, 2.56, 31.44], [-4.19, 5.36, 31.43], [-3.39, 1.54, 29.77], [-2.8, 4.35, 29.77], [-7.17, 0.53, 29.75], [-5.0, 3.35, 29.77], [-5.83, 1.58, 27.98], [-6.33, 4.35, 28.03], [-2.07, 2.57, 28.07], [-4.17, 5.37, 28.11], [-3.49, 1.48, 26.53], [-2.92, 4.21, 26.53], [-7.31, 0.42, 26.67], [-5.07, 3.3, 26.27], [-11.77, 1.73, 38.17], [-0.41, 4.54, 38.17], [-7.89, 2.67, 38.11], [-10.25, 5.48, 38.11], [-9.33, 1.64, 36.63], [-8.81, 4.45, 36.63], [-1.12, 0.59, 36.58], [-11.05, 3.4, 36.58], [-11.78, 1.52, 34.78], [-0.4, 4.33, 34.77], [-8.03, 2.55, 34.82], [-10.11, 5.37, 34.83], [-9.35, 1.56, 33.11], [-8.8, 4.39, 33.11], [-1.18, 0.55, 33.11], [-10.98, 3.36, 33.11], [-11.75, 1.54, 31.39], [-0.39, 4.34, 31.41], [-8.04, 2.54, 31.39], [-10.13, 5.36, 31.41], [-9.38, 1.53, 29.6], [-8.79, 4.35, 29.73], [-1.17, 0.53, 29.73], [-11.01, 3.34, 29.7], [-11.81, 1.52, 27.9], [-0.4, 4.33, 27.94], [-8.01, 2.63, 28.03], [-10.17, 5.34, 28.03], [-9.36, 1.46, 26.45], [-8.86, 4.24, 26.49], [-1.47, 0.44, 26.62], [-11.0, 3.25, 26.29]], "largest_force_eV_per_A": 0.074}, "notes_on_the_results": {"warnings": ["The joined cell has rearranged, moving an atom of H in KH by 2.0 Å, and another search could end elsewhere."]}, "run_times": ["structure search with the learned potential PET-MAD and D3 (124 atoms): 376 s on 16 vCPUs (AMD EPYC).", "r²SCAN+rVV10 potentials and edges of a bulk crystal in our DFT code (2 atoms): 6 s on 16 vCPUs (Intel Xeon).", "HSE06 band edges of a bulk crystal in our DFT code (2 atoms): 4 s on 16 vCPUs (AMD EPYC).", "r²SCAN+rVV10 relaxation of a slab in our DFT code (124 atoms): 695 s on 16 vCPUs (AMD EPYC).", "r²SCAN+rVV10 single point of a slab in our DFT code, 3 runs (60 to 124 atoms): 60 to 489 s each on 16 vCPUs (AMD EPYC, Intel Xeon).", "r²SCAN+rVV10 relaxation of a slab in our DFT code, 2 runs (60 to 64 atoms): 39 to 101 s each on 16 vCPUs (AMD EPYC)."]}